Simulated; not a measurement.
{"formula": "TlHfPS5", "space_group": "P-1", "property": "band gap", "method": {"name": "HSE06, without phonons or spin–orbit coupling, but for the values that name the coupling", "program": "dft", "known_error": "In our tests on 150 semiconductors to which it gave 1 to 4 eV, HSE06 missed the measured gap by 0.3 eV on average, and was up to about 1 eV too narrow in ionic ones."}, "notes": ["HSE06's band edges were sought on its k-mesh, at points where the ground state's bands lie at or near their edges, and where its own levels pointed to a narrower gap. So a place that symmetry doesn't fix is usually taken from those bands, and is only rough.", "The change that spin–orbit coupling makes to the gap is from HSE06 made self-consistent with it.", "Coordinates of k are in the reciprocal axes of the conventional cell."], "values": {"band_gap_eV": 2.7, "gap_type": "indirect", "valence_top_at": "near k = (0.42, −0.25, 0.15)", "conduction_bottom_at": "zone-boundary point k = (0, 0, 0.5)", "least_direct_gap_eV": 2.91, "least_direct_gap_at": "zone-boundary point k = (0, 0, 0.5)", "band_gap_with_spin_orbit_eV": 2.69, "least_direct_gap_with_spin_orbit_eV": 2.9}, "structure": {"cell": {"a": 6.23, "b": 7.336, "c": 9.195, "alpha": 106.44, "beta": 97.68, "gamma": 91.37}, "sites": [["Tl", "2i", 0.2262, 0.1876, 0.4486], ["Hf", "2i", 0.005, 0.7727, 0.0025], ["P", "2i", 0.2258, 0.5997, 0.2764], ["S", "2i", 0.1038, 0.4387, 0.8194], ["S", "2i", 0.176, 0.9556, 0.8631], ["S", "2i", 0.2668, 0.6739, 0.5027], ["S", "2i", 0.3556, 0.799, 0.1883], ["S", "2i", 0.3501, 0.3436, 0.1773]], "relaxed_in": "r²SCAN+rVV10", "starting_structure": "a guess, made by putting other elements into another crystal's structure, and relaxing or resizing it with learned potentials"}, "ground_state": {"method": "r²SCAN+rVV10", "program": "dft", "energy_above_hull_meV_per_atom": 0, "band_gap_eV": 2.14, "band_gap_with_spin_orbit_eV": 2.13, "magnetic_order": "none"}, "run_times": {"this_property": ["HSE06 single point with band energies, 2 runs (16 atoms): 13 s (12 k-points, bands at 3 k-points) and 52 s (24 k-points, bands at 7 k-points) on 16 vCPUs (Intel Xeon).", "HSE06+SOC single point with band energies (16 atoms, 12 k-points, bands at 3 k-points): 73 s on 32 vCPUs (Intel Xeon).", "Together these used 56 vCPU-minutes."]}}